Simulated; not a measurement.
{"formula": "Rh4ZnGa3", "space_group": "R-3m", "property": "Bader charges", "method": {"name": "r²SCAN, with Bader's analysis of the density", "program": "our DFT code", "known_error": "In our tests on over 100 crystals, our DFT code's and VASP's mean charges of an element differed by 0.01 e in the median, and by about 0.3 e at most, in perchlorates, where our DFT code's match a calculation with all the electrons."}, "notes": ["A Bader charge is not an oxidation state: in a salt it's usually smaller, and in an alloy it also counts how the atoms share the space.", "Our own script averages the atoms' charges, and gives any maximum of the density on a bond between two like atoms of a non-metal or metalloid to those atoms.", "Electrons between the atoms, as in an electride, count as an atom's unless the density has a maximum there."], "caution": "The crystal's structure or ground state is in some doubt; see the notes after the results.", "structure": {"cell": {"a": 4.233, "c": 20.754}, "sites": [["Rh", "6c", 0, 0, 0.1268], ["Rh", "6c", 0, 0, 0.3769], ["Zn", "3a", 0, 0, 0], ["Ga", "3b", 0, 0, 0.5], ["Ga", "6c", 0, 0, 0.2525]], "relaxed_in": "r²SCAN", "starting_structure": "a guess, made by putting other elements into another crystal's structure, and relaxing or resizing it with learned potentials"}, "values": {"mean_charges_e": {"Rh": -0.63, "Zn": 0.53, "Ga": 0.67}, "mean_basin_volumes_Å3": {"Rh": 16.2, "Zn": 10.3, "Ga": 10.7}}, "ground_state": {"method": "r²SCAN", "program": "our DFT code", "energy_above_hull_meV_per_atom": 0, "magnetic_order": "none"}, "notes_on_the_results": {"notes": ["The remaining notes are on the crystal's structure and ground state.", "Learned potentials relaxed some other structures of this formula and put them higher, and DFT didn't calculate them, so one may still be lower."]}, "run_times": {"this_property": ["Our DFT code, r²SCAN single point with Bader charges (8 atoms, 864 k-points): 28 s on 4 vCPUs (AMD EPYC)."]}}